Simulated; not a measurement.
{"formula": "SrCu5In2", "space_group": "Immm", "property": "orbital make-up of the electronic states", "method": {"name": "r²SCAN, with Löwdin's projections of the states", "program": "our DFT code", "known_error": "In our tests on 61 crystals, our DFT code and VASP agreed within 0.05 eV on a centre and 1 point on a share nine times in ten, but another choice of orbitals often changes a share by 10 to 60% of itself, and typically moves a centre by 0.1 eV, or by 0.3 for an early metal's d and 0.7 for a metal's p."}, "notes": ["Our DFT code projects the states on free atoms' orbitals, made orthogonal by Löwdin's method, and our own script averages over energy, so counts and shares are approximate.", "A shell's centre is the mean energy of the middle 80% of its filled states, over all its element's atoms, and its marks are the means around their 10% and 90% points. Its count includes its share of the bonds, so a formally empty shell has one too.", "Energies are from the Fermi level, and states are counted down to −12 eV, or −17 for In 5s and In 5p. A shell may have gaps between its marks, so its centre is a mean and needn't be a level. Weight in a distant band can pull a mark far out, and the centre too.", "Densities of states are of both spins, and are converged to about 5%, except beside narrow peaks and in dips. Those at the Fermi level are averaged over about 0.1 eV, so beside a steep edge they take in its tail.", "The rest of the states lies in shells that aren't named, such as most elements' outer s, or in no orbital, as between the atoms. Most metals' empty p shells aren't projected on, so their neighbours' counts and shares take in part of that weight.", "The empty d shell of Sr is projected on for the shares, and not for the counts.", "The d shell of Sr is wide enough to take in part of the neighbours' states, so its weight at the Fermi level can be too high.", "These states are calculated without spin–orbit coupling, which would split In 5p."], "structure": {"cell": {"a": 4.009, "b": 6.683, "c": 10.998}, "sites": [["Sr", "2a", 0, 0, 0], ["Cu", "2d", 0.5, 0, 0.5], ["Cu", "8l", 0, 0.1773, 0.3882], ["In", "4j", 0.5, 0, 0.255]], "relaxed_in": "r²SCAN", "starting_structure": "a guess, made by putting other elements into a known structure and scaling its cell"}, "values": {"filled_shells": {"Cu 3d": {"electrons_per_atom": 9.8, "centre_eV": -2.98, "lower_mark_eV": -4.0, "upper_mark_eV": -2.1}, "In 5s": {"electrons_per_atom": 1.5, "centre_eV": -5.42, "lower_mark_eV": -7.9, "upper_mark_eV": -1.3}, "In 5p": {"electrons_per_atom": 2.5, "centre_eV": -2.57, "lower_mark_eV": -5.9, "upper_mark_eV": -0.4}}, "states_at_the_fermi_level_per_eV_per_atom": 0.34, "mean_states_per_eV_per_atom_in_ranges_from_the_fermi_level": {"−1.5 to 0 eV": 0.43, "−0.3 to 0 eV": 0.35, "0 to 0.3 eV": 0.38, "0 to 1.5 eV": 0.36}, "shares_at_the_fermi_level_percent": {"In 5p": 38, "Sr 4d": 17, "Cu 3d": 15, "In 5s": 6, "the rest": 25}, "states_at_the_fermi_level_per_eV_per_atom_of_its_element": {"Sr 4d": 0.45, "Cu 3d": 0.083, "In 5s": 0.078, "In 5p": 0.52}}, "ground_state": {"method": "r²SCAN", "program": "our DFT code", "energy_above_hull_meV_per_atom": 187, "magnetic_order": "none"}, "notes_on_the_results": {"notes": ["Within 1.5 eV of the Fermi level the density of states, per eV and atom and averaged over about 0.1 eV, is highest (0.55) at the lower end of that range. Within 1.5 eV of the Fermi level it is lowest (0.26) at the upper end of that range."]}, "run_times": {"this_property": ["Our DFT code, r²SCAN single point with density of states, 2 runs (8 atoms, 10×10×10 k-mesh, 17×17×17 k-mesh for the density of states): 46 to 52 s each on 16 vCPUs (AMD EPYC).", "Of these, the runs added for the analysis of the shells (methods run: r²SCAN) used 14 vCPU-minutes.", "Of these, the runs added for the analysis of the Fermi level (methods run: r²SCAN) used 12 vCPU-minutes.", "A calculation may also rest on runs that weren't added for it."]}}